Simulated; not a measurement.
{"material": "P6₃/mmc Zr(0001) on C2/m Y₂Si₂O₇(110)", "family": "metals on semiconductors and insulators", "design": {"substrate": "Y2Si2O7", "film": "Zr", "fit": 1}, "method": "One abrupt interface between two stoichiometric slabs in vacuum, at 0 K, with the film strained to the substrate. Indices are on the axes of each space group's standard setting. Each crystal was relaxed beforehand in r²SCAN+rVV10 in VASP. The learned potential PET-MAD ranked its faces and endings, and with D3 chose the arrangement, and but for magnetic metals and some other magnets set the film's thinning and inner displacements and each slab's far face, which DFT holds as they are. r²SCAN+rVV10 in our DFT code (PAW, 480 eV, dipole correction) relaxed up to 6 Å on each side of the interface, and the same atoms of each slab alone, for up to three pairs of endings. The values are those of the pair with the highest work of separation less the cost of its two cuts, which is the potential's less what the bare slabs gain in DFT. Band edges are those of the unstrained bulk crystals in HSE06, plus any spin–orbit shift from r²SCAN in VASP, lined up by the atoms' potentials in each slab's middle, and followed to the interface along any field there.", "check_against_measurements": {"summary": "The barriers were compared with published measurements on 249 pairs, whatever face was measured and with a pair's two barriers related by its measured gap, and were 0.45 eV off for electrons and 0.53 for holes (root mean square), with the largest misses on wide gaps. Their differences between two substrates under one metal beat predicting none, though for electrons only narrowly without the gaps of over 5 eV, but those between two metals on one substrate didn't: they were 0.44 eV off against 0.38, though 70% of those measured at 0.2 eV or more had the right sign. The works were compared with those of 62 pairs, mostly from liquid drops on ceramics or glass and then raised by 28% (the median by which the solid metals' calculated surface energies exceed their liquids' measured surface tensions), and were 0.76 J/m² too high on average, most of all on nitrides, SiC and diamond, and their differences were worse than predicting none (1.04 against 0.54 J/m²). The dipole is unchecked. Where two metals' barriers were calculated to differ by 0.65 eV or more, the measured difference was typically a third of that, so a ranking of metals is the calculation's, and may not hold in real contacts. The 25 electron barriers that were calculated at 0.6 eV or less, with 1.5 eV or more for holes, were 0.5 eV too low on average. About a fifth of the library was added after this comparison: most of its magnets, ordered alloys and semimetals, every crystal of over 24 atoms, and those with Pr, Nd or a noble gas. Eleven electron barriers with those metals, seven of them Cr's, were then 0.77 eV off, or 0.43 without Cr on BN, which was 2.2 eV too low. Three more were stopped unfinished.", "properties": {"electron barrier": {"bar": "missed, with an error in a change of substrate of 0.63 eV, against a bar of 0.40 and 1.31 for predicting no change", "least_change_taken_as_resolved": "0.65 eV"}, "hole barrier": {"bar": "missed, with an error in a change of substrate of 0.80 eV, against a bar of 0.40 and 1.71 for predicting no change", "least_change_taken_as_resolved": "0.8 eV"}}, "failed": {"a barrier's change between two metals on one substrate": "an error of 0.44 eV, against a bar of 0.40 and 0.38 for predicting no change", "work of separation": "an error in a change of 1.04 J/m², against a bar of 0.45 and 0.54 for predicting no change"}}, "known_limit": "Against measurements of liquid metals on crystals with a gap, this method's works of separation did worse than predicting no change. They are those of ideal, clean faces, and can be many times the measured ones, above all on diamond, SiC and nitrides.", "warnings": ["Nothing tests how far the two crystals would react in time, or whether this interface could be grown. Other faces, endings or oxygen contents can give very different values."], "substrate": {"formula": "Y2Si2O7", "space_group": "C2/m", "lattice_lengths_A": [6.876, 8.965, 4.718], "face": "(110)", "cells_in_the_ending": 1, "outer_planes_before_relaxing": "O₂, Y at 0.4 Å, Si at 0.9 Å, O at 1.6 Å", "on_the_relaxed_bare_face": "each element's outermost atom lies at a depth of 0.0 Å for O, 0.6 Å for Y and 0.9 Å for Si", "hse06_gap_eV": 6.62, "r2scan_rvv10_gap_without_spin_orbit_coupling_eV": 5.37, "spin_orbit_coupling_included": true, "bare_ionisation_energy_eV": 7.84, "bare_electron_affinity_eV": 1.22}, "film": {"formula": "Zr", "space_group": "P6_3/mmc", "lattice_lengths_A": [3.236, 3.236, 5.14], "face": "(0001)", "cells_in_the_ending": 1, "outer_planes_before_relaxing": "Zr, Zr at 2.6 Å", "note": "The lattice lengths are the unstrained crystal's, and the bare levels the strained film's.", "bare_work_function_eV": 4.42}, "fit": "12 cells of Zr(0001) on 4 of Y₂Si₂O₇(110), with [11-20] along [001], in 105.8 Å² and 236 atoms; the film is strained by +0.2% and −3.0% in the plane and +0.9% along its normal", "values": {"electron_barrier_eV": 1.32, "hole_barrier_eV": 5.3, "work_of_separation_J_per_m2": 1.61, "shortest_distance_across_A": 2.21, "interface_dipole_eV": 1.87}, "standard_errors": {}, "definitions": {"electron_barrier_eV": "The substrate's conduction edge less the Fermi level.", "hole_barrier_eV": "The Fermi level less the substrate's valence edge.", "work_of_separation_J_per_m2": "The energy to part the interface into two relaxed slabs, with the film still strained.", "shortest_distance_across_A": "The shortest distance between an atom of the substrate and one of the film.", "interface_dipole_eV": "How far joining raises the film's levels against the substrate's, from where a common vacuum level puts them."}, "search": ["the learned potential PET-MAD, with D3's dispersion, relaxed 32 placings, and has a work of separation of 1.75 J/m² for this one", "Y₂Si₂O₇ ends, before relaxing and in one cell of its face, in O₂, Y at 0.4 Å, Si at 0.9 Å, O at 1.6 Å", "Zr ends, before relaxing and in one cell of its face, in Zr, Zr at 2.6 Å"], "other_endings": [], "bonding": "shortest distance across 2.21 Å (Zr–O, the film's atom first); contacts within 1.17 times their covalent radii and 0.7 Å of both atoms' shortest: Zr–O 13.2 per nm² at 2.21–2.69 Å, Zr–Y 2.8 per nm² at 3.01–3.21 Å", "structure": {"cell_A": [[-9.435, 0.0, 0.0], [-3.319, -11.211, 0.0], [0.0, 0.0, 46.08]], "symbols": "O O Y Si O O O Si Y O O O O Y Si O O O Si Y O O O O Y Si O O O Si Y O O O O Y Si O O O Si Y O O O O Y Si O O O Si Y O O O O Y Si O O O Si Y O O O O Y Si O O O Si Y O O O O Y Si O O O Si Y O O O O Y Si O O O Si Y O O O O Y Si O O O Si Y O O O O Y Si O O O Si Y O O O O Y Si O O O Si Y O O O O Y Si O O O Si Y O O O O Y Si O O O Si Y O O O O Y Si O O O Si Y O O O O Y Si O O O Si Y O O Zr Zr Zr Zr Zr Zr Zr Zr Zr Zr Zr Zr Zr Zr Zr Zr Zr Zr Zr Zr Zr Zr Zr Zr Zr Zr Zr Zr Zr Zr Zr Zr Zr Zr Zr Zr Zr Zr Zr Zr Zr Zr Zr Zr Zr Zr Zr Zr Zr Zr Zr Zr Zr Zr Zr Zr Zr Zr Zr Zr", "substrate_atoms": 176, "positions_from_the_learned_potential_A": [[-5.9, -5.2, 6.89], [-9.13, -2.88, 6.63], [-7.6, -1.48, 7.24], [-5.24, -3.9, 7.58], [-6.37, -2.92, 8.3], [-4.28, -4.42, 8.83], [-8.29, -1.08, 9.25], [-8.47, -5.49, 9.95], [-6.84, -2.51, 10.45], [-5.69, -0.57, 10.75], [-7.56, -4.59, 10.95], [-5.4, -3.24, 12.1], [-7.99, -1.59, 12.13], [-6.12, -5.32, 12.53], [-4.47, -2.24, 13.0], [-5.4, -1.1, 13.71], [-8.48, -3.13, 14.17], [-6.84, -5.15, 14.64], [-7.76, -4.01, 15.35], [-6.12, -0.93, 15.82], [-4.24, -4.66, 16.22], [-6.84, -3.01, 16.25], [-4.7, -1.68, 17.48], [-7.29, -0.03, 17.51], [-5.42, -3.76, 17.91], [-8.49, -0.68, 18.38], [-8.72, -5.14, 19.09], [-7.78, -1.56, 19.56], [-6.14, -3.59, 20.02], [-7.06, -2.44, 20.73], [-4.72, -4.97, 21.2], [-8.26, -3.1, 21.6], [-6.14, -1.45, 21.63], [-8.75, -0.08, 22.91], [-5.88, -4.1, 22.98], [-4.72, -2.19, 23.25], [-7.13, -4.72, 23.8], [-8.0, -3.54, 24.53], [-7.19, -0.08, 24.98], [-5.36, -1.95, 25.39], [-6.26, -0.79, 26.1], [-8.72, -3.19, 26.63], [-7.28, -1.45, 27.22], [-4.68, -5.31, 26.81], [-10.62, -5.2, 6.89], [-4.41, -2.88, 6.63], [-2.88, -1.48, 7.24], [-9.95, -3.9, 7.58], [-1.65, -2.92, 8.3], [-9.0, -4.42, 8.83], [-3.58, -1.08, 9.25], [-3.76, -5.49, 9.95], [-2.13, -2.51, 10.45], [-0.98, -0.57, 10.75], [-2.84, -4.59, 10.95], [-10.11, -3.24, 12.1], [-3.27, -1.59, 12.13], [-10.83, -5.32, 12.53], [-9.19, -2.24, 13.0], [-0.68, -1.1, 13.71], [-3.76, -3.13, 14.17], [-2.12, -5.15, 14.64], [-3.04, -4.01, 15.35], [-1.4, -0.93, 15.82], [-8.96, -4.66, 16.22], [-2.12, -3.01, 16.25], [-9.41, -1.68, 17.48], [-2.57, -0.03, 17.51], [-10.13, -3.76, 17.91], [-3.77, -0.68, 18.38], [-4.0, -5.14, 19.09], [-3.06, -1.56, 19.56], [-1.42, -3.59, 20.02], [-2.34, -2.44, 20.73], [-9.44, -4.97, 21.2], [-3.54, -3.1, 21.6], [-1.42, -1.45, 21.63], [-3.99, -0.12, 22.88], [-10.57, -4.1, 22.96], [-9.43, -2.18, 23.28], [-2.36, -4.73, 23.79], [-3.24, -3.52, 24.44], [-5.76, -11.2, 25.02], [-0.68, -1.9, 25.44], [-1.6, -0.77, 26.16], [-3.93, -3.23, 26.51], [-2.66, -1.41, 27.24], [-9.4, -5.3, 27.02], [-5.2, -10.81, 6.89], [-8.43, -8.48, 6.63], [-6.9, -7.09, 7.24], [-4.54, -9.51, 7.58], [-5.67, -8.53, 8.3], [-3.58, -10.03, 8.83], [-7.6, -6.68, 9.25], [-7.77, -11.1, 9.95], [-6.15, -8.12, 10.45], [-5.0, -6.18, 10.75], [-6.86, -10.19, 10.95], [-4.7, -8.85, 12.1], [-7.29, -7.19, 12.13], [-5.42, -10.92, 12.53], [-3.77, -7.85, 13.0], [-4.7, -6.7, 13.71], [-7.78, -8.73, 14.17], [-6.14, -10.76, 14.64], [-7.06, -9.61, 15.35], [-5.42, -6.54, 15.82], [-3.54, -10.27, 16.22], [-6.14, -8.61, 16.25], [-4.0, -7.29, 17.48], [-6.59, -5.63, 17.51], [-4.72, -9.36, 17.91], [-7.79, -6.29, 18.38], [-8.02, -10.75, 19.09], [-7.08, -7.17, 19.56], [-5.44, -9.19, 20.02], [-6.36, -8.05, 20.73], [-4.02, -10.58, 21.2], [-7.56, -8.7, 21.6], [-5.44, -7.05, 21.63], [-8.04, -5.69, 22.86], [-5.16, -9.7, 22.94], [-4.02, -7.81, 23.3], [-6.38, -10.33, 23.77], [-7.27, -9.12, 24.41], [-6.55, -5.72, 24.96], [-4.76, -7.57, 25.47], [-5.68, -6.4, 26.14], [-7.94, -8.84, 26.47], [-6.74, -7.0, 27.25], [-3.95, -10.95, 27.01], [-9.92, -10.81, 6.89], [-3.71, -8.48, 6.63], [-2.18, -7.09, 7.24], [-9.25, -9.51, 7.58], [-10.39, -8.53, 8.3], [-8.3, -10.03, 8.83], [-2.88, -6.68, 9.25], [-12.49, -11.1, 9.95], [-10.86, -8.12, 10.45], [-9.71, -6.18, 10.75], [-11.58, -10.19, 10.95], [-9.41, -8.85, 12.1], [-2.57, -7.19, 12.13], [-10.13, -10.92, 12.53], [-8.49, -7.85, 13.0], [-9.41, -6.7, 13.71], [-3.06, -8.73, 14.17], [-10.85, -10.76, 14.64], [-11.78, -9.61, 15.35], [-10.13, -6.54, 15.82], [-8.26, -10.27, 16.22], [-10.85, -8.61, 16.25], [-8.72, -7.29, 17.48], [-1.87, -5.63, 17.51], [-9.44, -9.36, 17.91], [-3.07, -6.29, 18.38], [-3.3, -10.75, 19.09], [-2.36, -7.17, 19.56], [-10.16, -9.19, 20.02], [-11.08, -8.05, 20.73], [-8.74, -10.58, 21.2], [-2.84, -8.7, 21.6], [-10.16, -7.05, 21.63], [-3.3, -5.73, 22.91], [-9.91, -9.69, 22.98], [-8.73, -7.78, 23.24], [-11.14, -10.31, 23.82], [-12.02, -9.14, 24.57], [-1.75, -5.63, 25.03], [-9.31, -7.46, 25.4], [-10.26, -6.38, 26.14], [-3.31, -8.78, 26.71], [-11.22, -7.09, 27.27], [-8.59, -10.93, 26.81], [-3.58, -8.21, 39.45], [-5.1, -9.21, 37.01], [-3.53, -8.22, 34.38], [-5.25, -9.32, 31.9], [-3.63, -8.37, 29.82], [-5.19, -11.01, 39.45], [-3.4, -0.8, 37.01], [-5.15, -11.03, 34.38], [-3.44, -0.85, 31.72], [-5.24, -10.93, 28.95], [-3.49, -2.6, 39.45], [-5.02, -3.6, 37.01], [-3.45, -2.62, 34.38], [-5.03, -3.63, 31.81], [-3.33, -2.62, 29.43], [-5.11, -5.41, 39.45], [-6.63, -6.41, 37.01], [-5.06, -5.42, 34.38], [-6.51, -6.46, 31.65], [-4.85, -5.27, 28.99], [-9.87, -8.21, 39.45], [-11.39, -9.21, 37.01], [-9.82, -8.22, 34.38], [-11.28, -9.34, 31.88], [-10.11, -8.45, 29.19], [-11.48, -11.01, 39.45], [-0.26, -0.8, 37.01], [-11.44, -11.03, 34.38], [-0.33, -0.64, 31.71], [-8.36, -0.03, 28.79], [-9.78, -2.6, 39.45], [-1.87, -3.6, 37.01], [-9.74, -2.62, 34.38], [-1.88, -3.72, 31.87], [-9.59, -2.7, 29.77], [-1.96, -5.41, 39.45], [-3.49, -6.41, 37.01], [-1.92, -5.42, 34.38], [-3.38, -6.32, 31.76], [-1.73, -5.39, 28.93], [-6.72, -8.21, 39.45], [-8.25, -9.21, 37.01], [-6.68, -8.22, 34.38], [-8.28, -9.23, 31.77], [-6.64, -8.24, 29.25], [-8.34, -11.01, 39.45], [-6.55, -0.8, 37.01], [-8.29, -11.03, 34.38], [-6.69, -0.9, 31.52], [-8.36, -10.87, 29.0], [-6.64, -2.6, 39.45], [-8.16, -3.6, 37.01], [-6.59, -2.62, 34.38], [-8.05, -3.78, 31.86], [-6.56, -2.74, 29.15], [-8.25, -5.41, 39.45], [-9.78, -6.41, 37.01], [-8.21, -5.42, 34.38], [-9.72, -6.48, 31.48], [-8.07, -5.45, 28.95]], "relaxed_positions_A": [[-5.9, -5.2, 6.89], [-9.13, -2.88, 6.63], [-7.6, -1.48, 7.24], [-5.24, -3.9, 7.58], [-6.37, -2.92, 8.3], [-4.28, -4.42, 8.83], [-8.29, -1.08, 9.25], [-8.47, -5.49, 9.95], [-6.84, -2.51, 10.45], [-5.69, -0.57, 10.75], [-7.56, -4.59, 10.95], [-5.4, -3.24, 12.1], [-7.99, -1.59, 12.13], [-6.12, -5.32, 12.53], [-4.47, -2.24, 13.0], [-5.4, -1.1, 13.71], [-8.48, -3.13, 14.17], [-6.84, -5.15, 14.64], [-7.76, -4.01, 15.35], [-6.12, -0.93, 15.82], [-4.24, -4.66, 16.22], [-6.84, -3.01, 16.25], [-4.7, -1.68, 17.48], [-7.29, -0.03, 17.51], [-5.42, -3.76, 17.91], [-8.49, -0.68, 18.38], [-8.72, -5.14, 19.09], [-7.78, -1.56, 19.56], [-6.14, -3.59, 20.02], [-7.06, -2.44, 20.73], [-4.72, -4.97, 21.2], [-8.26, -3.1, 21.6], [-6.14, -1.45, 21.63], [-8.73, -0.09, 22.88], [-5.88, -4.1, 22.96], [-4.72, -2.19, 23.26], [-7.13, -4.73, 23.79], [-8.0, -3.56, 24.52], [-7.15, -0.09, 24.94], [-5.34, -1.93, 25.38], [-6.24, -0.79, 26.1], [-8.75, -3.18, 26.68], [-7.27, -1.46, 27.17], [-4.69, -5.32, 26.8], [-10.62, -5.2, 6.89], [-4.41, -2.88, 6.63], [-2.88, -1.48, 7.24], [-9.95, -3.9, 7.58], [-1.65, -2.92, 8.3], [-9.0, -4.42, 8.83], [-3.58, -1.08, 9.25], [-3.76, -5.49, 9.95], [-2.13, -2.51, 10.45], [-0.98, -0.57, 10.75], [-2.84, -4.59, 10.95], [-10.11, -3.24, 12.1], [-3.27, -1.59, 12.13], [-10.83, -5.32, 12.53], [-9.19, -2.24, 13.0], [-0.68, -1.1, 13.71], [-3.76, -3.13, 14.17], [-2.12, -5.15, 14.64], [-3.04, -4.01, 15.35], [-1.4, -0.93, 15.82], [-8.96, -4.66, 16.22], [-2.12, -3.01, 16.25], [-9.41, -1.68, 17.48], [-2.57, -0.03, 17.51], [-10.13, -3.76, 17.91], [-3.77, -0.68, 18.38], [-4.0, -5.14, 19.09], [-3.06, -1.56, 19.56], [-1.42, -3.59, 20.02], [-2.34, -2.44, 20.73], [-9.44, -4.97, 21.2], [-3.54, -3.1, 21.6], [-1.42, -1.45, 21.63], [-3.98, -0.11, 22.82], [-10.56, -4.11, 22.94], [-9.42, -2.19, 23.31], [-2.35, -4.75, 23.78], [-3.24, -3.54, 24.4], [-5.79, -11.24, 24.97], [-0.71, -1.91, 25.44], [-1.63, -0.77, 26.15], [-3.91, -3.28, 26.47], [-2.69, -1.38, 27.23], [-9.36, -5.31, 27.02], [-5.2, -10.81, 6.89], [-8.43, -8.48, 6.63], [-6.9, -7.09, 7.24], [-4.54, -9.51, 7.58], [-5.67, -8.53, 8.3], [-3.58, -10.03, 8.83], [-7.6, -6.68, 9.25], [-7.77, -11.1, 9.95], [-6.15, -8.12, 10.45], [-5.0, -6.18, 10.75], [-6.86, -10.19, 10.95], [-4.7, -8.85, 12.1], [-7.29, -7.19, 12.13], [-5.42, -10.92, 12.53], [-3.77, -7.85, 13.0], [-4.7, -6.7, 13.71], [-7.78, -8.73, 14.17], [-6.14, -10.76, 14.64], [-7.06, -9.61, 15.35], [-5.42, -6.54, 15.82], [-3.54, -10.27, 16.22], [-6.14, -8.61, 16.25], [-4.0, -7.29, 17.48], [-6.59, -5.63, 17.51], [-4.72, -9.36, 17.91], [-7.79, -6.29, 18.38], [-8.02, -10.75, 19.09], [-7.08, -7.17, 19.56], [-5.44, -9.19, 20.02], [-6.36, -8.05, 20.73], [-4.02, -10.58, 21.2], [-7.56, -8.7, 21.6], [-5.44, -7.05, 21.63], [-8.04, -5.68, 22.83], [-5.15, -9.7, 22.92], [-4.01, -7.81, 23.33], [-6.39, -10.34, 23.74], [-7.28, -9.14, 24.38], [-6.54, -5.77, 24.91], [-4.74, -7.59, 25.46], [-5.67, -6.42, 26.12], [-7.9, -8.89, 26.46], [-6.73, -7.02, 27.22], [-3.98, -10.94, 26.96], [-9.92, -10.81, 6.89], [-3.71, -8.48, 6.63], [-2.18, -7.09, 7.24], [-9.25, -9.51, 7.58], [-10.39, -8.53, 8.3], [-8.3, -10.03, 8.83], [-2.88, -6.68, 9.25], [-12.49, -11.1, 9.95], [-10.86, -8.12, 10.45], [-9.71, -6.18, 10.75], [-11.58, -10.19, 10.95], [-9.41, -8.85, 12.1], [-2.57, -7.19, 12.13], [-10.13, -10.92, 12.53], [-8.49, -7.85, 13.0], [-9.41, -6.7, 13.71], [-3.06, -8.73, 14.17], [-10.85, -10.76, 14.64], [-11.78, -9.61, 15.35], [-10.13, -6.54, 15.82], [-8.26, -10.27, 16.22], [-10.85, -8.61, 16.25], [-8.72, -7.29, 17.48], [-1.87, -5.63, 17.51], [-9.44, -9.36, 17.91], [-3.07, -6.29, 18.38], [-3.3, -10.75, 19.09], [-2.36, -7.17, 19.56], [-10.16, -9.19, 20.02], [-11.08, -8.05, 20.73], [-8.74, -10.58, 21.2], [-2.84, -8.7, 21.6], [-10.16, -7.05, 21.63], [-3.27, -5.74, 22.87], [-9.9, -9.68, 22.94], [-8.72, -7.77, 23.26], [-11.12, -10.32, 23.8], [-12.0, -9.15, 24.53], [-1.72, -5.64, 25.02], [-9.29, -7.47, 25.4], [-10.23, -6.38, 26.15], [-3.27, -8.8, 26.71], [-11.17, -7.12, 27.26], [-8.59, -10.94, 26.84], [-3.5, -8.15, 39.42], [-5.02, -9.15, 36.98], [-3.45, -8.17, 34.35], [-5.16, -9.26, 31.88], [-3.48, -8.36, 29.79], [-5.11, -10.96, 39.42], [-3.32, -0.75, 36.98], [-5.07, -10.97, 34.35], [-3.32, -0.8, 31.66], [-5.12, -10.87, 28.97], [-3.41, -2.55, 39.42], [-4.93, -3.55, 36.98], [-3.36, -2.56, 34.35], [-4.88, -3.57, 31.79], [-3.16, -2.51, 29.29], [-5.02, -5.35, 39.42], [-6.55, -6.35, 36.98], [-4.98, -5.37, 34.35], [-6.45, -6.39, 31.6], [-4.87, -5.23, 29.0], [-9.79, -8.15, 39.42], [-11.31, -9.15, 36.98], [-9.74, -8.17, 34.35], [-11.18, -9.31, 31.85], [-10.07, -8.44, 29.19], [-11.4, -10.96, 39.42], [-0.17, -0.75, 36.98], [-11.36, -10.97, 34.35], [-0.24, -0.59, 31.68], [-8.23, -0.11, 28.83], [-9.7, -2.55, 39.42], [-1.79, -3.55, 36.98], [-9.65, -2.56, 34.35], [-1.8, -3.66, 31.82], [-9.52, -2.77, 29.76], [-1.88, -5.35, 39.42], [-3.4, -6.35, 36.98], [-1.83, -5.37, 34.35], [-3.32, -6.28, 31.74], [-1.78, -5.37, 28.98], [-6.64, -8.15, 39.42], [-8.17, -9.15, 36.98], [-6.6, -8.17, 34.35], [-8.19, -9.14, 31.73], [-6.47, -8.18, 29.23], [-8.26, -10.96, 39.42], [-6.46, -0.75, 36.98], [-8.21, -10.97, 34.35], [-6.59, -0.87, 31.52], [-8.27, -10.93, 29.06], [-6.55, -2.55, 39.42], [-8.08, -3.55, 36.98], [-6.51, -2.56, 34.35], [-7.96, -3.75, 31.84], [-6.49, -2.74, 29.18], [-8.17, -5.35, 39.42], [-9.7, -6.35, 36.98], [-8.12, -5.37, 34.35], [-9.68, -6.43, 31.48], [-8.05, -5.53, 28.95]], "largest_force_eV_per_A": 0.058}, "run_times": ["structure search with the learned potential PET-MAD and D3 (236 atoms): 824 s on 16 vCPUs (AMD EPYC).", "r²SCAN+rVV10 potentials and edges of a bulk crystal in our DFT code (11 atoms): 6 s on 16 vCPUs (AMD EPYC).", "HSE06 band edges of a bulk crystal in our DFT code (11 atoms): 8 s on 16 vCPUs (AMD EPYC).", "r²SCAN+rVV10 relaxation of a slab in our DFT code, 3 runs (60 to 236 atoms): 99 to 1,075 s each on 16 vCPUs (AMD EPYC).", "r²SCAN+rVV10 single point of a slab in our DFT code (236 atoms): 399 s on 60 vCPUs (AMD EPYC).", "r²SCAN+rVV10 single point of a slab in our DFT code, 2 runs (60 to 176 atoms): 104 to 229 s each on 16 vCPUs (AMD EPYC, Intel Xeon)."]}